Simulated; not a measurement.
{"series": "Paramagnetic pairs with N on a site of O in zircon, ZrSiO₄, at the charge -1", "what_changes": "its partner (a small v is a vacancy)", "about": "These values are gathered from the members' own records, and the series may have further members that aren't given here. A pair of members is compared in the methods that have both. The methods disagree on it if two put it in opposite orders, each by more than any stated margin, and it's otherwise too close to tell if one is within that margin. Signs are counted likewise. A percentage is null where the mean size is within the margin. Agreement between methods doesn't show that they're right.", "quantities": [{"quantity": "the principal hyperfine coupling of ¹⁷O, for the shell and along the axis where it's largest in HSE06, in MHz", "methods_and_checks": ["These are calculated by DFT in VASP, in HSE06, a dielectric-dependent PBE0, r²SCAN and PBEsol, all at HSE06's static structure, with no spin–orbit coupling. Even in the hybrids, a small isotropic part can be off by tens of per cent or more for that reason, as each record's tests on radicals show. Each cell has one k-point. For the same spin density a coupling goes as 1/S. Against measured couplings, HSE06's median error in size was 7% for nuclei other than transition-metal guests' own, which passed our check, and 39% for those, which missed it: d³ and d⁵ ions were too small, and the d⁷ and d⁸ ions of Co, Ni and Cu too large."], "members": [{"member": "F_O, S = 1/2", "note": "a small coupling of Zr is rough; the PAW file's error in its metal's a is large; never the lowest charge", "HSE06": 9.24, "DD-PBE0": 9.02, "r²SCAN": 4.31, "PBEsol": 7.39}, {"member": "N_O, S = 1/2", "note": "a small coupling of Zr is rough; never the lowest charge", "HSE06": -13.5, "DD-PBE0": -13.5, "r²SCAN": -14.3, "PBEsol": -13.0}, {"member": "P_Si, S = 1/2", "note": "a small coupling of Zr is rough; the PAW file's error in its metal's a is large; never the lowest charge", "HSE06": 8.45, "DD-PBE0": 8.25, "r²SCAN": 3.61, "PBEsol": 6.06}], "agreement": {"margin": 1.0, "all methods": {"on_each_member's_sign": {"agree": 3, "disagree": 0}, "on_each_pair's_order": {"agree": 2, "disagree": 0, "too_close_to_tell": 1}}, "DD-PBE0 against HSE06": {"on_each_member's_sign": {"agree": 3, "disagree": 0}, "on_each_pair's_order": {"agree": 2, "disagree": 0, "too_close_to_tell": 1}, "mean_difference": -0.14, "mean_absolute_difference_as_percent_of_the_mean_size": 1.3, "mean_absolute_difference_in_changes_between_members_as_percent_of_their_mean_size": 1.0}, "r²SCAN against HSE06": {"on_each_member's_sign": {"agree": 3, "disagree": 0}, "on_each_pair's_order": {"agree": 2, "disagree": 0, "too_close_to_tell": 1}, "mean_difference": -3.52, "mean_absolute_difference_as_percent_of_the_mean_size": 33.9, "mean_absolute_difference_in_changes_between_members_as_percent_of_their_mean_size": 18.2}, "PBEsol against HSE06": {"on_each_member's_sign": {"agree": 3, "disagree": 0}, "on_each_pair's_order": {"agree": 2, "disagree": 0, "too_close_to_tell": 1}, "mean_difference": -1.25, "mean_absolute_difference_as_percent_of_the_mean_size": 15.2, "mean_absolute_difference_in_changes_between_members_as_percent_of_their_mean_size": 12.7}}}, {"quantity": "the principal hyperfine coupling of ²⁹Si, for the shell and along the axis where it's largest in HSE06, in MHz", "methods_and_checks": ["These are calculated by DFT in VASP, in HSE06, a dielectric-dependent PBE0, r²SCAN and PBEsol, all at HSE06's static structure, with no spin–orbit coupling. Even in the hybrids, a small isotropic part can be off by tens of per cent or more for that reason, as each record's tests on radicals show. Each cell has one k-point. For the same spin density a coupling goes as 1/S. Against measured couplings, HSE06's median error in size was 7% for nuclei other than transition-metal guests' own, which passed our check, and 39% for those, which missed it: d³ and d⁵ ions were too small, and the d⁷ and d⁸ ions of Co, Ni and Cu too large."], "members": [{"member": "F_O, S = 1/2", "note": "a small coupling of Zr is rough; the PAW file's error in its metal's a is large; never the lowest charge", "HSE06": -1.4, "DD-PBE0": -1.33, "r²SCAN": -2.4, "PBEsol": -2.09}, {"member": "N_O, S = 1/2", "note": "a small coupling of Zr is rough; never the lowest charge", "HSE06": 33.5, "DD-PBE0": 33.7, "r²SCAN": 33.3, "PBEsol": 26.5}, {"member": "P_Si, S = 1/2", "note": "a small coupling of Zr is rough; the PAW file's error in its metal's a is large; never the lowest charge", "HSE06": -1.26, "DD-PBE0": -1.19, "r²SCAN": -1.9, "PBEsol": -1.42}], "agreement": {"margin": 1.0, "all methods": {"on_each_member's_sign": {"agree": 3, "disagree": 0}, "on_each_pair's_order": {"agree": 2, "disagree": 0, "too_close_to_tell": 1}}, "DD-PBE0 against HSE06": {"on_each_member's_sign": {"agree": 3, "disagree": 0}, "on_each_pair's_order": {"agree": 2, "disagree": 0, "too_close_to_tell": 1}, "mean_difference": 0.113, "mean_absolute_difference_as_percent_of_the_mean_size": 0.9, "mean_absolute_difference_in_changes_between_members_as_percent_of_their_mean_size": 0.4}, "r²SCAN against HSE06": {"on_each_member's_sign": {"agree": 3, "disagree": 0}, "on_each_pair's_order": {"agree": 2, "disagree": 0, "too_close_to_tell": 1}, "mean_difference": -0.613, "mean_absolute_difference_as_percent_of_the_mean_size": 5.1, "mean_absolute_difference_in_changes_between_members_as_percent_of_their_mean_size": 2.3}, "PBEsol against HSE06": {"on_each_member's_sign": {"agree": 3, "disagree": 0}, "on_each_pair's_order": {"agree": 2, "disagree": 0, "too_close_to_tell": 1}, "mean_difference": -2.62, "mean_absolute_difference_as_percent_of_the_mean_size": 21.7, "mean_absolute_difference_in_changes_between_members_as_percent_of_their_mean_size": 19.6}}}, {"quantity": "the principal hyperfine coupling of ⁹¹Zr, for the shell and along the axis where it's largest in HSE06, in MHz", "methods_and_checks": ["These are calculated by DFT in VASP, in HSE06, a dielectric-dependent PBE0, r²SCAN and PBEsol, all at HSE06's static structure, with no spin–orbit coupling. Even in the hybrids, a small isotropic part can be off by tens of per cent or more for that reason, as each record's tests on radicals show. Each cell has one k-point. For the same spin density a coupling goes as 1/S. Against measured couplings, HSE06's median error in size was 7% for nuclei other than transition-metal guests' own, which passed our check, and 39% for those, which missed it: d³ and d⁵ ions were too small, and the d⁷ and d⁸ ions of Co, Ni and Cu too large."], "members": [{"member": "F_O, S = 1/2", "note": "a small coupling of Zr is rough; the PAW file's error in its metal's a is large; never the lowest charge", "HSE06": 226.0, "DD-PBE0": 243.0, "r²SCAN": 220.0, "PBEsol": 134.0}, {"member": "N_O, S = 1/2", "note": "a small coupling of Zr is rough; never the lowest charge", "HSE06": 16.1, "DD-PBE0": 16.2, "r²SCAN": 15.2, "PBEsol": 11.8}, {"member": "P_Si, S = 1/2", "note": "a small coupling of Zr is rough; the PAW file's error in its metal's a is large; never the lowest charge", "HSE06": 218.0, "DD-PBE0": 235.0, "r²SCAN": 199.0, "PBEsol": 121.0}], "agreement": {"margin": 1.0, "all methods": {"on_each_member's_sign": {"agree": 3, "disagree": 0}, "on_each_pair's_order": {"agree": 3, "disagree": 0}}, "DD-PBE0 against HSE06": {"on_each_member's_sign": {"agree": 3, "disagree": 0}, "on_each_pair's_order": {"agree": 3, "disagree": 0}, "mean_difference": 11.4, "mean_absolute_difference_as_percent_of_the_mean_size": 7.4, "mean_absolute_difference_in_changes_between_members_as_percent_of_their_mean_size": 8.1}, "r²SCAN against HSE06": {"on_each_member's_sign": {"agree": 3, "disagree": 0}, "on_each_pair's_order": {"agree": 3, "disagree": 0}, "mean_difference": -8.63, "mean_absolute_difference_as_percent_of_the_mean_size": 5.6, "mean_absolute_difference_in_changes_between_members_as_percent_of_their_mean_size": 8.6}, "PBEsol against HSE06": {"on_each_member's_sign": {"agree": 3, "disagree": 0}, "on_each_pair's_order": {"agree": 3, "disagree": 0}, "mean_difference": -64.4, "mean_absolute_difference_as_percent_of_the_mean_size": 42.0, "mean_absolute_difference_in_changes_between_members_as_percent_of_their_mean_size": 44.2}}}]}